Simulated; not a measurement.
{"material": "CaCu2Ge2", "structure_type": "space group I4/mmm", "space_group": "I4/mmm (139)", "method": "Plane-wave PAW DFT, on a perfect, fully ordered crystal. r²SCAN, PBEsol and RPBE each relaxed it at 0 K within its space group, and searched its primitive cell for a lower electronic or magnetic state. Each keeps its own lattice. The main method is r²SCAN, whose lattice and moments any further method takes, with no such search. Spin–orbit coupling is left out unless it's named. The values are thermal means at 295 K over the interpolated bands' Fermi surface, of both spins. ρλ is the resistivity times the mean free path if every state has the same path, and at equal specularity and reflection a lower one usually means that walls and grain boundaries cost less. Its mean is that of the mean conductivity. The ballistic conductance is per area of the named plane. Sheets are counted in the double-zone scheme where the space group sticks bands together. A separate HSE06 run did search for a lower state, and the doubts give its result. These values have no lab check of their own.", "conventional_cell_by_method": {"r²SCAN": {"a_A": 4.1166, "c_A": 10.1636}, "PBEsol": {"a_A": 4.0915, "c_A": 10.1002}, "RPBE": {"a_A": 4.2177, "c_A": 10.3539}}, "primitive_cell_in_r²SCAN": {"vectors_A": [[-2.0583, 2.0583, 5.0818], [2.0583, -2.0583, 5.0818], [2.0583, 2.0583, -5.0818]], "fractional_sites": [["Ca", 0.0, 0.0, 0.0], ["Cu", 0.75, 0.25, 0.5], ["Cu", 0.25, 0.75, 0.5], ["Ge", 0.3777, 0.3777, 0.0], ["Ge", 0.6223, 0.6223, 0.0]]}, "by_method": {"r²SCAN": {"rho_lambda_1e-16_ohm_m2": {"along a": 14.7, "along c": 9.64, "mean": 12.5}, "ballistic_conductance_1e15_S_m2": {"(001)": 0.691, "(100)": 0.541, "(110)": 0.541, "(101)": 0.573, "(111)": 0.555, "mean over all planes": 0.6}, "area_of_both_spins_per_A2": 24.4, "mean_speed_1e5_m_s": 9.18, "states_per_eV_and_atom": 0.29}, "PBEsol": {"rho_lambda_1e-16_ohm_m2": {"along a": 14.5, "along c": 9.25, "mean": 12.2}, "ballistic_conductance_1e15_S_m2": {"(001)": 0.717, "(100)": 0.55, "(110)": 0.552, "(101)": 0.586, "(111)": 0.567, "mean over all planes": 0.616}, "area_of_both_spins_per_A2": 25.1, "mean_speed_1e5_m_s": 9.04, "states_per_eV_and_atom": 0.298}, "RPBE": {"rho_lambda_1e-16_ohm_m2": {"along a": 15.5, "along c": 9.52, "mean": 12.8}, "ballistic_conductance_1e15_S_m2": {"(001)": 0.697, "(100)": 0.519, "(110)": 0.52, "(101)": 0.554, "(111)": 0.535, "mean over all planes": 0.585}, "area_of_both_spins_per_A2": 23.9, "mean_speed_1e5_m_s": 8.74, "states_per_eV_and_atom": 0.32}, "r²SCAN with spin–orbit coupling": {"rho_lambda_1e-16_ohm_m2": {"along a": 14.7, "along c": 9.67, "mean": 12.5}, "ballistic_conductance_1e15_S_m2": {"(001)": 0.689, "(100)": 0.54, "(110)": 0.54, "(101)": 0.572, "(111)": 0.554, "mean over all planes": 0.598}, "area_of_both_spins_per_A2": 24.4, "mean_speed_1e5_m_s": 9.15, "states_per_eV_and_atom": 0.291}, "LAK": {"rho_lambda_1e-16_ohm_m2": {"along a": 14.6, "along c": 9.89, "mean": 12.6}, "ballistic_conductance_1e15_S_m2": {"(001)": 0.676, "(100)": 0.541, "(110)": 0.541, "(101)": 0.571, "(111)": 0.555, "mean over all planes": 0.595}, "area_of_both_spins_per_A2": 24.3, "mean_speed_1e5_m_s": 9.13, "states_per_eV_and_atom": 0.29}, "TASK": {"rho_lambda_1e-16_ohm_m2": {"along a": 14.7, "along c": 9.95, "mean": 12.7}, "ballistic_conductance_1e15_S_m2": {"(001)": 0.672, "(100)": 0.54, "(110)": 0.537, "(101)": 0.568, "(111)": 0.551, "mean over all planes": 0.592}, "area_of_both_spins_per_A2": 24.1, "mean_speed_1e5_m_s": 9.56, "states_per_eV_and_atom": 0.275}, "HSE06": {"rho_lambda_1e-16_ohm_m2": {"along a": 14.7, "along c": 9.66, "mean": 12.5}, "ballistic_conductance_1e15_S_m2": {"(001)": 0.69, "(100)": 0.538, "(110)": 0.541, "(101)": 0.571, "(111)": 0.555, "mean over all planes": 0.598}, "area_of_both_spins_per_A2": 24.4, "mean_speed_1e5_m_s": 10.6, "states_per_eV_and_atom": 0.25}}, "mean_rho_lambda": {"range_across_methods_as_percent_of_their_mean": 5.1, "over_copper's_in_the_same_functional": {"r²SCAN": 1.9, "PBEsol": 1.87, "RPBE": 1.85, "r²SCAN with spin–orbit coupling": 1.9, "LAK": 1.91, "TASK": 1.93, "HSE06": 1.9}}, "sheets_in_r²SCAN_at_0_K_with_at_least_1_percent_of_the_area": [{"copies": 1, "form": "open", "percent_of_the_area": 49.0, "mean_speed_1e5_m_s": 9.15}, {"copies": 1, "form": "open", "percent_of_the_area": 38.0, "mean_speed_1e5_m_s": 9.12}, {"copies": 1, "form": "closed, around holes", "percent_of_the_area": 11.0, "mean_speed_1e5_m_s": 10.1}, {"copies": 4, "form": "closed, around holes", "percent_of_the_area": 2.0, "mean_speed_1e5_m_s": 5.23}], "percent_of_the_projected_states_within_0.1_eV_of_the_Fermi_level_in_r²SCAN": {"Ca s": 2, "Ca p": 1, "Ca d": 7, "Cu s": 3, "Cu p": 5, "Cu d": 19, "Ge s": 5, "Ge p": 58}, "notes_on_the_results": {"doubts": ["In HSE06 the program warned of a possible lower state, with a gap or unpaired spins, though true metals can get that warning too. A search of the primitive cell found none."]}, "run_times": ["r²SCAN relaxation of the crystal, with a search for lower electronic states, in the DFT code (5 atoms): 368 s on 32 vCPUs (Intel Xeon).", "PBEsol relaxation of the crystal, with a search for lower electronic states, in the DFT code (5 atoms): 111 s on 32 vCPUs (AMD EPYC).", "RPBE relaxation of the crystal, with a search for lower electronic states, in the DFT code (5 atoms): 229 s on 32 vCPUs (Intel Xeon).", "r²SCAN Fermi surface, in the DFT code (5 atoms): 39 s on 16 vCPUs (Intel Xeon 6975P-C).", "PBEsol Fermi surface, in the DFT code (5 atoms): 22 s on 16 vCPUs (AMD EPYC 9755).", "RPBE Fermi surface, in the DFT code (5 atoms): 11 s on 16 vCPUs (AMD EPYC).", "r²SCAN with spin–orbit coupling Fermi surface, in the DFT code (5 atoms): 31 s on 16 vCPUs (AMD EPYC 9R45).", "LAK Fermi surface, in the DFT code (5 atoms): 26 s on 16 vCPUs (Intel Xeon).", "TASK Fermi surface, in the DFT code (5 atoms): 24 s on 16 vCPUs (AMD EPYC).", "HSE06 Fermi surface, in the DFT code (5 atoms): 68 s on 16 vCPUs (Intel Xeon 6975P-C).", "HSE06 Fermi surface after a search for lower electronic states, in the DFT code (5 atoms): 313 s on 16 vCPUs (Intel Xeon)."]}